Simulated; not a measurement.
{"formula": "Ca2AuAl7", "space_group": "P4mm", "property": "plasma frequency and Fermi velocity", "method": {"name": "r²SCAN", "program": "The DFT code and BoltzTraP2 26.3.1", "known_error": "In our tests on 28 metals, its plasma frequencies missed the measured ones by 13% in the median and were mostly too high, most of all in the magnets Fe and FeSn, at 1.7 and 2.6 times the measured."}, "notes": ["BoltzTraP2 interpolated the bands from 266 irreducible k-points. The sums over the Fermi surface are at 300 K, without spin–orbit coupling. The plasma frequency is Drude's, unscreened. All electrons are taken to have one mean free path λ, which isn't calculated. Correlations that make electrons heavier are left out."], "values": {"plasma_frequency_eV": 4.2, "rms_fermi_velocity_1e5_m_per_s": 8.03, "resistivity_times_mean_free_path_1e-16_ohm_m2": 23.8, "lowest_plasma_frequency_eV": 1.57, "highest_plasma_frequency_eV": 5.03, "resistivity_times_mean_free_path_along_best_axis_1e-16_ohm_m2": 16.9, "resistivity_times_mean_free_path_along_worst_axis_1e-16_ohm_m2": 132}, "structure": {"cell": {"a": 4.213, "c": 11.52}, "sites": [["Ca", "1a", 0, 0, 0], ["Ca", "1b", 0.5, 0.5, 0.4917], ["Au", "1a", 0, 0, 0.383], ["Al", "1a", 0, 0, 0.6004], ["Al", "1b", 0.5, 0.5, 0.1087], ["Al", "1b", 0.5, 0.5, 0.8854], ["Al", "2c", 0.5, 0, 0.2507], ["Al", "2c", 0.5, 0, 0.7444]], "relaxed_in": "r²SCAN", "starting_structure": "a guess, made by putting other elements into another crystal's structure, and relaxing or resizing it with learned potentials"}, "ground_state": {"method": "r²SCAN", "program": "dft", "energy_above_hull_meV_per_atom": 0, "magnetic_order": "none"}, "notes_on_the_results": {"notes": ["The plasma frequency is 5.03 eV in the ab plane and 1.57 along c, with a root mean square of 4.20. On their own k-mesh, these sums have 0.21 states per eV and atom at the Fermi level.", "The resistivity times λ is 16.9 × 10⁻¹⁶ Ω m² in the ab plane and 132 along c, with a harmonic mean of 23.8."]}, "run_times": {"this_property": ["r²SCAN single point with band energies (10 atoms, 256 k-points, bands at 50 k-points): 21 s on 4 vCPUs (AMD EPYC).", "r²SCAN single point with band energies, 4 runs (10 atoms, 256 k-points): from 12 s (bands at 105 k-points) to 16 s (bands at 320 k-points) on 16 vCPUs (AMD EPYC), summing to 56 s.", "BoltzTraP2, band interpolation and Boltzmann transport, 3 runs (10 atoms): from 5 s (6 bands, 50 irreducible k-points) to 12 s (7 bands, 266 irreducible k-points) on 4 vCPUs (AMD EPYC), summing to 23 s.", "Together these used 18 vCPU-minutes."]}}